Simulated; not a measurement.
{"formula": "FrCmTe2", "space_group": "P6_3/mmc", "property": "effective masses", "method": {"name": "r²SCAN+rVV10 without spin–orbit coupling or phonons, as the bare bands' conductivity masses, averaged over each edge's carriers at 300 K", "program": "The DFT code and BoltzTraP2 26.3.1", "known_error": "We have no test on magnets or on f bands, whose masses depend strongly on the functional."}, "notes": ["A carrier's mass is the harmonic mean over directions.", "The distance to the next band is the least at one k-point, among the states within 0.1 eV of the edge.", "The masses are averaged over magnetic domains.", "The moments are held in their order, which a real crystal may have lost at 300 K. Another order, even of nearly the same energy, can halve or double a heavy mass.", "Values are capped at 50 mₑ. A heavier mass is only rough, and the interpolation's noise can make it far too light.", "In reality an actinide's 5f bands are much changed by spin–orbit coupling and by correlation, which are left out, so the figures for any edge that is made of them are only a rough guide.", "The remaining notes are on the crystal's structure and ground state.", "Nearly all the compounds of Cm and Fr from which the hull is built are copies of like elements' compounds, so a missing competing phase is likelier than usual.", "The gap in r²SCAN+rVV10 is typically 20 to 30% too narrow, by our tests.", "With spin–orbit coupling a gap in r²SCAN+rVV10 is usually too narrow, so it needn't be nearer the real one than the gap without.", "r²SCAN+rVV10 can choose the wrong magnetic order, or give one to a crystal that really has none."], "caution": "The crystal's structure or ground state is in some doubt; see the notes after the results.", "structure": {"cell": {"a": 4.582, "c": 18.059}, "sites": [["Fr", "2c", "1/3", "2/3", 0.25], ["Cm", "2a", 0, 0, 0], ["Te", "4f", "1/3", "2/3", 0.5952]], "relaxed_in": "r²SCAN+rVV10", "starting_structure": "a guess, made by putting other elements into another crystal's structure, with its cell estimated from like compounds, by learned potentials and a fit to DFT's volumes"}, "values": {"electron_mass_mₑ": 0.54, "electron_masses_by_direction_mₑ": {"in the ab plane": 0.49, "along c": 0.7}, "electron_density_of_states_mass_mₑ": 0.84, "effective_density_of_conduction_states_at_300_K_per_cm3": 1.9e+19, "distance_to_the_next_conduction_band_of_its_spin_eV": 0.0, "hole_mass_mₑ": 0.78, "hole_masses_by_direction_mₑ": {"in the ab plane": 0.52, "along c": "over 50"}, "hole_density_of_states_mass_mₑ": 2.2, "effective_density_of_valence_states_at_300_K_per_cm3": 8e+19, "distance_to_the_next_valence_band_of_its_spin_eV": 0.0}, "ground_state": {"method": "r²SCAN+rVV10", "program": "dft", "energy_above_hull_meV_per_atom": 0, "magnetic_order": "antiferromagnetic"}, "notes_on_the_results": {"notes": ["Holes: 0.52 mₑ in the ab plane and 170 along c, with a harmonic mean of 0.78. Their density-of-states mass, with all bands and valleys, is 2.16 mₑ. Two bands of one spin meet at the edge, to within 5 meV.", "The magnetic cell is twice as large as the crystal's primitive cell. That folds the bands, so the next band can be the same one, brought from another wavevector.", "The remaining notes are on the crystal's structure and ground state.", "The ground state's band edges weren't searched for again with spin–orbit coupling, so its gap with that may be too wide."]}, "run_times": {"this_property": ["r²SCAN+rVV10 single point with band energies, 7 runs (16 atoms, 64 k-points, spin-polarised): from 1.8 min (bands at 1 k-point) to 8.2 min (bands at 320 k-points) on 16 vCPUs, summing to 33 min.", "BoltzTraP2, band interpolation and Boltzmann transport (16 atoms, 22 bands, 566 irreducible k-points): 16 s on 4 vCPUs (AMD EPYC).", "Together these used 8.9 vCPU-hours."]}}